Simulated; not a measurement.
{"subject": "Segregation of Zr to the Σ13 (431)[-111] symmetric tilt boundary of Mo (bcc)", "series": ["Guests at the Σ13 (431)[-111] symmetric tilt boundary of Mo (bcc), in which the guest changes", "Zr at the grain boundaries of Mo (bcc), in which the boundary changes", "Zr at the Σ13 (431)[-111] symmetric tilt boundary of bcc metals, in which the host changes"], "method": "Plane-wave PAW r²SCAN, at a cutoff of 450 eV, with no spin–orbit coupling, zero-point energy or entropy. The periodic cell has 160 sites and one guest for every 1.01 nm² of the boundary, 10.3 Å from its images. Its size is fixed, and its second boundary, whose atoms are held, is 12.6 Å away. The learned potential PET-MAD proposed forms at the boundary from 21 starts. r²SCAN relaxed 6 of those forms, mostly the likeliest to be lowest. The perfect crystal, in a cell of 128 sites, was searched likewise. The starts had the guest both on sites and in holes, and an atom that it replaces goes to the perfect crystal. A guest beside a vacancy wasn't tried, and a large one may lie lower there. Relaxations ran to 0.015 eV/Å, looser than the program's default, on 4 k-points with a Gaussian smearing of 0.25 eV. Each energy is a single point on 24 k-points, at a smearing of 0.15 eV, with a search for lower electronic states, extrapolated to no smearing. In those the program solves a few k-points and interpolates to the rest, which isn't its default, and the search's trials take a coarser mesh. The other cells' meshes are about as dense. The other methods are such single points on r²SCAN's lowest structures, scaled to their own volume of Mo: PBEsol (300 eV, lengths × 0.9932) and RPBE (300 eV, lengths × 1.008). Neighbours are an element's atoms up to 1.25 times as far as its nearest. A segregation energy is a form's energy less that of the guest's lowest form in the perfect crystal, so a negative one means that the boundary binds it. Whether the guest would dissolve or precipitate isn't tested.", "known_errors": "In our tests on 14 cases in metals, twice the area moved the lowest segregation energy by 0.04 eV on average (6% of the mean size, and at most 0.20 eV), and the change in the work of separation by 0.05 eV on average (5% of the mean size, and at most 0.39 eV). Harder searches on other potentials found a form over 0.05 eV lower, in the bulk or at the boundary, in none of 40 random cases, and on the faces in 1 of 40.", "lab_check": "This sort missed its lab check, of segregation energies in metals. Differences between guests' enthalpies in one metal were off by 0.43 eV, or 139% of their measured size. The median of three of our higher-energy boundaries stood for a polycrystal. Ours is the lowest site's energy at 0 K, while a measurement is made hot, and averages over many sites.", "clean_boundary": {"method": "r²SCAN", "crystal": "bcc", "sigma": 13, "disorientation_deg": 27.8, "energy_J_m2": 1.931, "excess_volume_A": 0.25, "work_of_separation_J_m2": 4.53, "roomiest_hole_radius_A": 2.06, "roomiest_hole_radius_in_the_bulk_A": 1.76, "repeat_in_coincidence_cells": 1, "found_by": "A search of 2,399 trials on interatomic potentials, ranked by the learned PET-MAD, varied the grains' slide, the boundary's number of atoms and its repeat, at the crystal's composition. r²SCAN relaxed the lowest candidates, and this is the lowest of those that ended soundly, or the simplest that ties with it."}, "in_the_perfect_crystal": [{"form": "in place of Mo", "r²SCAN": {"site_without_the_guest": {"neighbours": "14 Mo at a mean 2.91 Å", "Voronoi_volume_A3": 15.6}, "guest_to_neighbours_A": {"Mo": [2.78, 2.78, 2.78, 2.78, 2.78, 2.78, 2.78, 2.78, 3.17, 3.17, 3.17, 3.17, 3.17, 3.17]}, "guest_Voronoi_volume_A3": 16.4, "largest_move_of_the_host_A": 0.05, "guest_Bader_charge_e": 1.2}}], "at_the_boundary": [{"form": "in place of Mo, 0.9 Å from the plane (the roomiest site)", "such_places_per_nm2": 7.9, "r²SCAN": {"site_without_the_guest": {"neighbours": "12 Mo at a mean 2.95 Å", "Voronoi_volume_A3": 17.7}, "guest_to_neighbours_A": {"Mo": [2.78, 2.8, 2.86, 2.95, 2.95, 2.96, 2.96, 3.07, 3.14, 3.2, 3.31, 3.33, 3.36, 3.45, 3.45]}, "guest_Voronoi_volume_A3": 18.9, "largest_move_of_the_host_A": 0.15, "guest_Bader_charge_e": 1.32, "segregation_energy_eV": -0.92}}, {"form": "in place of Mo, 1.7 Å from the plane", "such_places_per_nm2": 7.9, "r²SCAN": {"site_without_the_guest": {"neighbours": "9 Mo at a mean 2.78 Å", "Voronoi_volume_A3": 16.4}, "guest_to_neighbours_A": {"Mo": [2.53, 2.76, 2.77, 2.78, 2.8, 2.88, 2.93, 3.02, 3.13]}, "guest_Voronoi_volume_A3": 17.4, "largest_move_of_the_host_A": 0.12, "guest_Bader_charge_e": 1.15, "segregation_energy_eV": -0.05}}, {"form": "in place of Mo, 2.3 Å from the plane", "such_places_per_nm2": 7.9, "r²SCAN": {"site_without_the_guest": {"neighbours": "11 Mo at a mean 2.84 Å", "Voronoi_volume_A3": 16.2}, "guest_to_neighbours_A": {"Mo": [2.6, 2.76, 2.78, 2.79, 2.79, 2.87, 2.87, 3.01, 3.09, 3.2, 3.24, 3.24, 3.24]}, "guest_Voronoi_volume_A3": 17.4, "largest_move_of_the_host_A": 0.16, "guest_Bader_charge_e": 1.16, "segregation_energy_eV": 0.05}}, {"form": "in place of Mo, 3.5 Å from the plane", "such_places_per_nm2": 7.9, "r²SCAN": {"site_without_the_guest": {"neighbours": "14 Mo at a mean 2.92 Å", "Voronoi_volume_A3": 15.9}, "guest_to_neighbours_A": {"Mo": [2.72, 2.77, 2.78, 2.8, 2.82, 2.83, 2.84, 2.93, 3.09, 3.15, 3.18, 3.19, 3.23, 3.25]}, "guest_Voronoi_volume_A3": 16.8, "largest_move_of_the_host_A": 0.13, "guest_Bader_charge_e": 1.22, "segregation_energy_eV": 0.06}}, {"form": "in place of Mo, 2.9 Å from the plane", "such_places_per_nm2": 7.9, "r²SCAN": {"site_without_the_guest": {"neighbours": "14 Mo at a mean 2.90 Å", "Voronoi_volume_A3": 15.5}, "guest_to_neighbours_A": {"Mo": [2.73, 2.74, 2.76, 2.77, 2.78, 2.79, 2.82, 2.85, 3.02, 3.14, 3.15, 3.19, 3.2, 3.21]}, "guest_Voronoi_volume_A3": 16.3, "largest_move_of_the_host_A": 0.08, "guest_Bader_charge_e": 1.18, "segregation_energy_eV": 0.13}}, {"form": "in place of Mo, 0.6 Å from the plane (the tightest site)", "such_places_per_nm2": 7.9, "r²SCAN": {"site_without_the_guest": {"neighbours": "10 Mo at a mean 2.78 Å", "Voronoi_volume_A3": 15.5}, "guest_to_neighbours_A": {"Mo": [2.55, 2.65, 2.77, 2.78, 2.79, 2.79, 2.96, 3.03, 3.06, 3.15, 3.16]}, "guest_Voronoi_volume_A3": 16.9, "largest_move_of_the_host_A": 0.2, "guest_Bader_charge_e": 0.97, "segregation_energy_eV": 0.57}}], "lowest_form": {"segregation_energy_eV": {"r²SCAN": -0.92, "PBEsol": -0.85, "RPBE": -0.84}, "agreement": "The methods agree on the sign. In r²SCAN, PBEsol and RPBE the boundary binds the guest. They span 0.08 eV, or 9% of the largest."}, "cohesion": {"method": "The cell is parted at the weakest cut that was found for the clean boundary (others may be as weak) by 13 Å of vacuum, with a dipole correction, and relaxed. The change in the work of separation is the guest's energy on the faces less that in its lowest form at the boundary (Rice and Wang's measure), so a positive one strengthens it and a negative one embrittles it. This is ideal brittle parting, with no plasticity, and it matters only as far as the guest gathers there. r²SCAN relaxed 3 of the potential's forms on the faces.", "lab_check": "This sort passed its lab check, of the sign of a guest's effect on cohesion in metals. Most of those measurements are loose, and the size of the change is unchecked.", "with_the_guest_in_its_lowest_form_on_or_just_under_either_face": {"form": "in place of Mo, 0.3 Å beyond the outermost plane of a face", "r²SCAN": {"site_without_the_guest": {"neighbours": "8 Mo at a mean 2.80 Å"}, "guest_off_that_site_A": 0.35, "guest_to_neighbours_A": {"Mo": [2.79, 2.83, 2.84, 2.86, 2.86, 3.15, 3.18, 3.24]}, "largest_move_of_the_host_A": 0.08, "guest_Bader_charge_e": 0.95, "change_in_work_function_eV": -0.23, "segregation_energy_eV": -1.08}, "change_in_work_of_separation_eV_per_guest": {"r²SCAN": -0.15, "PBEsol": -0.22, "RPBE": -0.1}, "at_this_coverage": {"r²SCAN": {"J_m2": -0.02, "percent_of_the_clean_work": -0.5}}, "agreement": "The methods agree on the sign. In r²SCAN, PBEsol and RPBE it lowers the work of separation of the boundary. They span 0.12 eV, or 55% of the largest."}, "with_the_guest_left_where_that_cut_finds_it": {"form": "in place of Mo, 0.2 Å beneath the outermost plane of a face", "r²SCAN": {"site_without_the_guest": {"neighbours": "10 Mo at a mean 2.85 Å"}, "guest_off_that_site_A": 0.35, "guest_to_neighbours_A": {"Mo": [2.79, 2.83, 2.83, 2.84, 2.91, 2.96, 3.13, 3.17, 3.26, 3.3]}, "largest_move_of_the_host_A": 0.16, "guest_Bader_charge_e": 1.08, "change_in_work_function_eV": -0.08, "segregation_energy_eV": -1.01}, "change_in_work_of_separation_eV_per_guest": {"r²SCAN": -0.08, "PBEsol": -0.12, "RPBE": -0.05}, "at_this_coverage": {"r²SCAN": {"J_m2": -0.01, "percent_of_the_clean_work": -0.3}}, "agreement": "In r²SCAN and PBEsol it lowers the work of this parting, which isn't the easiest. In RPBE the value is within 0.05 eV of zero. They span 0.07 eV, or 58% of the largest."}}, "structure": {"about": "The lowest form at the boundary, relaxed in r²SCAN, in Å, from the guest outwards. The boundary is normal to z.", "cell": [[10.915, 0.0, 0.0], [-4.548, 9.276, 0.0], [0.0, 0.0, 25.211]], "atoms": "Zr 0.00 0.00 0.00; Mo -0.85 2.64 0.09; Mo 2.79 0.01 -0.15; Mo -2.85 -0.03 -0.16; Mo -1.34 -2.24 1.36; Mo 0.90 1.69 -2.24; Mo 1.41 -2.24 1.32; Mo 0.75 -2.67 -1.04; Mo -1.00 -0.80 -2.79; Mo -0.54 -0.49 3.05; Mo 1.91 2.57 0.08; Mo 1.19 1.94 2.40; Mo -1.83 1.66 -2.23; Mo 1.73 -0.78 -2.77; Mo -1.53 1.94 2.40; Mo -1.98 -2.64 -1.02; Mo 2.18 -0.48 3.00; Mo -3.57 2.53 0.08; Mo -3.26 -0.47 3.03; Mo 3.48 -2.64 -1.04; Mo -0.03 4.23 -1.66; Mo 3.62 1.67 -2.24; Mo -3.72 -0.79 -2.76; Mo 0.39 -3.02 3.67; Mo -0.04 0.97 -4.68; Mo -4.05 -2.17 1.32; Mo -0.06 -3.29 -3.48; Mo 4.14 -2.18 1.31; Mo 0.36 4.58 1.65; Mo 3.91 1.93 2.40; Mo 0.36 1.29 4.86; Mo -4.27 1.93 2.41; Mo 2.71 4.23 -1.65; Mo -2.35 -3.03 3.67; Mo 4.47 -0.79 -2.77; Mo -2.78 4.23 -1.65; Mo -4.58 1.67 -2.25; Mo -2.39 4.57 1.66; Mo 5.41 -0.02 -0.19; Mo -0.97 3.47 -4.08; Mo 2.67 -3.29 -3.48; Mo 2.69 0.97 -4.68; Mo -2.78 0.98 -4.68; Mo -2.80 -3.30 -3.47; Mo 0.84 -1.52 -5.28; Mo -2.37 1.30 4.86; Mo 1.76 3.47 -4.08; Mo -0.56 3.80 4.17; Mo 3.12 -3.01 3.66; Mo 3.07 4.55 1.65; Mo 1.28 -1.20 5.48; Mo 4.92 -0.47 3.01; Mo -1.45 -1.20 5.48; Mo -1.89 -1.51 -5.27; Mo 3.09 1.29 4.85; Mo 2.16 3.79 4.17; Mo -3.69 3.47 -4.08; Mo -3.29 3.79 4.17; Mo 3.56 -1.52 -5.28; Mo -6.27 2.54 0.08; Mo 6.20 -2.65 -1.03; Mo 4.00 -1.20 5.47; Mo -4.18 -1.20 5.48; Mo -5.11 4.53 1.65; Mo -5.50 4.22 -1.65; Mo 0.83 2.75 -6.53; Mo -0.52 -3.71 6.09; Mo -5.09 1.29 4.86; Mo -4.62 -1.52 -5.28; Mo -0.98 0.25 -7.14; Mo 5.40 -3.29 -3.48; Mo -0.96 -4.03 -5.95; Mo -5.50 0.97 -4.68; Mo -1.90 2.75 -6.54; Mo 1.75 0.25 -7.14; Mo -0.53 0.57 7.34; Mo 1.77 -4.03 -5.95; Mo 1.27 3.08 6.67; Mo 2.21 -3.71 6.09; Mo -1.46 3.08 6.67; Mo 5.85 -3.01 3.66; Mo 2.20 0.57 7.34; Mo -3.26 -3.71 6.09; Mo 3.55 2.75 -6.53; Mo -3.71 0.25 -7.14; Mo -3.26 0.57 7.34; Mo -0.07 -2.26 -7.75; Mo 0.35 -1.91 7.93; Mo -6.02 3.79 4.17; Mo -6.42 3.47 -4.08; Mo 4.48 0.25 -7.14; Mo -4.19 3.08 6.67; Mo -4.63 2.75 -6.54; Mo 4.50 -4.04 -5.94; Mo -2.38 -1.91 7.93; Mo 2.66 -2.26 -7.75; Mo -2.80 -2.26 -7.76; Mo 4.93 -3.71 6.09; Mo 3.08 -1.91 7.93; Mo 4.93 0.57 7.34; Mo -0.10 2.05 -8.97; Mo 0.38 2.36 9.15; Mo 2.63 2.05 -8.97; Mo -2.83 2.05 -8.97; Mo 0.82 -0.50 -9.58; Mo -0.96 4.51 -8.46; Mo 1.28 -4.41 8.54; Mo 5.39 -2.26 -7.76; Mo -1.45 -4.41 8.53; Mo -2.35 2.36 9.15; Mo 1.77 4.51 -8.46; Mo -1.91 -0.50 -9.58; Mo 1.31 -0.14 9.85; Mo 3.11 2.36 9.15; Mo -1.42 -0.14 9.85; Mo 5.81 -1.91 7.93; Mo -6.92 3.08 6.67; Mo 7.23 -4.03 -5.95; Mo 3.55 -0.50 -9.58; Mo -3.68 4.51 -8.46; Mo 4.01 -4.41 8.53; Mo -0.88 -2.91 -10.19; Mo 4.04 -0.14 9.85; Mo -4.64 -0.50 -9.58; Mo -4.15 -0.14 9.85; Mo -0.56 -2.60 10.36; Mo -5.08 2.36 9.15; Mo -5.56 2.05 -8.97; Mo 1.84 -2.91 -10.19; Mo 2.17 -2.60 10.36; Mo -3.29 -2.60 10.36; Mo -3.61 -2.91 -10.19; Mo -1.12 1.19 -11.29; Mo 1.61 1.19 -11.29; Mo -6.41 4.51 -8.46; Mo 4.57 -2.91 -10.19; Mo 0.84 3.74 -11.01; Mo -0.43 1.73 11.59; Mo 6.74 -4.41 8.53; Mo 4.89 -2.60 10.36; Mo -1.89 3.74 -11.01; Mo 1.27 4.13 10.98; Mo -1.46 4.13 10.98; Mo 2.30 1.73 11.59; Mo -3.85 1.19 -11.29; Mo -3.16 1.73 11.59; Mo 4.34 1.19 -11.29; Mo 3.57 3.74 -11.01; Mo 0.39 -0.90 12.40; Mo -4.19 4.13 10.98; Mo -4.62 3.74 -11.01; Mo -2.34 -0.90 12.40; Mo 3.12 -0.90 12.40; Mo 1.15 -3.44 -12.53; Mo -1.58 -3.44 -12.53; Mo -5.89 1.73 11.59; Mo 3.88 -3.44 -12.53; Mo -6.92 4.13 10.98; Mo 5.84 -0.90 12.40; Mo 6.61 -3.44 -12.53"}, "run_times": ["relaxations with the learned potential PET-MAD, which propose the guest's sites, 3 runs (128 to 160 atoms): 69 to 114 s each on 16 vCPUs (Intel Xeon).", "r²SCAN relaxation, 12 runs (128 to 160 atoms): 177 to 1,469 s each on 8 vCPUs (AMD EPYC, Intel Xeon).", "r²SCAN single point, with a search for lower electronic states, in the DFT code, 9 runs (128 to 160 atoms): 340 to 4,769 s each on 16 vCPUs (AMD EPYC, Intel Xeon).", "PBEsol stresses of the perfect crystal, for its lattice, in the DFT code (1 atoms): 5 s on 16 vCPUs (AMD EPYC).", "PBEsol single point, with a search for lower electronic states, in the DFT code, 2 runs (128 atoms): 144 to 227 s each on 16 vCPUs (AMD EPYC).", "RPBE stresses of the perfect crystal, for its lattice, in the DFT code (1 atoms): 4 s on 16 vCPUs (AMD EPYC).", "RPBE single point, with a search for lower electronic states, in the DFT code, 2 runs (128 atoms): 100 to 154 s each on 16 vCPUs (AMD EPYC, Intel Xeon).", "PBEsol single point, with a search for lower electronic states, in the DFT code, 3 runs (160 atoms): 30 to 61 s each on one H100.", "PBEsol single point, with a search for lower electronic states, in the DFT code, 2 runs (160 atoms): 20 to 32 s each on one H200.", "RPBE single point, with a search for lower electronic states, in the DFT code, 3 runs (160 atoms): 26 to 42 s each on one H100.", "RPBE single point, with a search for lower electronic states, in the DFT code, 2 runs (160 atoms): 21 to 28 s each on one H200.", "r²SCAN relaxation (160 atoms): 354 s on 16 vCPUs (AMD EPYC).", "r²SCAN relaxation, 4 runs (160 atoms): 22 to 26 s each on one H100.", "r²SCAN single point, with a search for lower electronic states, in the DFT code (160 atoms): 69 s on one H200.", "r²SCAN single point, with a search for lower electronic states, in the DFT code, 2 runs (160 atoms): 90 to 122 s each on one H100."]}